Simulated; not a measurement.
{"material": "Pm-3m TmIn₃(111) on R-3m Ba₃P₂O₈(0001)", "family": "metals on semiconductors and insulators", "design": {"substrate": "Ba3P2O8", "film": "TmIn3", "fit": 1}, "method": "One abrupt interface between two stoichiometric slabs in vacuum, at 0 K, with the film strained to the substrate. Indices are on the axes of each space group's standard setting. Each crystal was relaxed beforehand in r²SCAN+rVV10 in VASP. The learned potential PET-MAD ranked its faces and endings, and with D3 chose the arrangement, and but for magnetic metals and some other magnets set the film's thinning and inner displacements and each slab's far face, which DFT holds as they are. r²SCAN+rVV10 in our DFT code (PAW, 480 eV, dipole correction) relaxed up to 6 Å on each side of the interface, and the same atoms of each slab alone, for up to three pairs of endings. The values are those of the pair with the highest work of separation less the cost of its two cuts, which is the potential's less what the bare slabs gain in DFT. Band edges are those of the unstrained bulk crystals in HSE06, plus any spin–orbit shift from r²SCAN in VASP, lined up by the atoms' potentials in each slab's middle, and followed to the interface along any field there.", "check_against_measurements": {"summary": "The barriers were compared with published measurements on 249 pairs, whatever face was measured and with a pair's two barriers related by its measured gap, and were 0.45 eV off for electrons and 0.53 for holes (root mean square), with the largest misses on wide gaps. Their differences between two substrates under one metal beat predicting none, though for electrons only narrowly without the gaps of over 5 eV, but those between two metals on one substrate didn't: they were 0.44 eV off against 0.38, though 70% of those measured at 0.2 eV or more had the right sign. The works were compared with those of 62 pairs, mostly from liquid drops on ceramics or glass and then raised by 28% (the median by which the solid metals' calculated surface energies exceed their liquids' measured surface tensions), and were 0.76 J/m² too high on average, most of all on nitrides, SiC and diamond, and their differences were worse than predicting none (1.04 against 0.54 J/m²). The dipole is unchecked. Where two metals' barriers were calculated to differ by 0.65 eV or more, the measured difference was typically a third of that, so a ranking of metals is the calculation's, and may not hold in real contacts. The 25 electron barriers that were calculated at 0.6 eV or less, with 1.5 eV or more for holes, were 0.5 eV too low on average. About a fifth of the library was added after this comparison: most of its magnets, ordered alloys and semimetals, every crystal of over 24 atoms, and those with Pr, Nd or a noble gas. Eleven electron barriers with those metals, seven of them Cr's, were then 0.77 eV off, or 0.43 without Cr on BN, which was 2.2 eV too low. Three more were stopped unfinished.", "properties": {"electron barrier": {"bar": "missed, with an error in a change of substrate of 0.63 eV, against a bar of 0.40 and 1.31 for predicting no change", "least_change_taken_as_resolved": "0.65 eV"}, "hole barrier": {"bar": "missed, with an error in a change of substrate of 0.80 eV, against a bar of 0.40 and 1.71 for predicting no change", "least_change_taken_as_resolved": "0.8 eV"}}, "failed": {"a barrier's change between two metals on one substrate": "an error of 0.44 eV, against a bar of 0.40 and 0.38 for predicting no change", "work of separation": "an error in a change of 1.04 J/m², against a bar of 0.45 and 0.54 for predicting no change"}}, "known_limit": "Against measurements of liquid metals on crystals with a gap, this method's works of separation did worse than predicting no change. They are those of ideal, clean faces, and can be many times the measured ones, above all on diamond, SiC and nitrides. Where our DFT code holds a lanthanide's 4f shell in the core, it uses pslibrary's PAW files with an added f projector. That projector was set by agreement with VASP, so a repeat in VASP isn't wholly independent. Our DFT code often warns that a k-mesh, which is shifted off Γ, lacks the crystal's symmetry. For 107 bulk crystals with that warning, the HSE06 gaps were within 0.1 eV of VASP's. Its effect on the slabs is untested.", "warnings": ["The 4f electrons of Tm are held in the core, as for a trivalent atom, by pslibrary's PAW files with an added f projector that was set by agreement with VASP.", "Nothing tests how far the two crystals would react in time, or whether this interface could be grown. Other faces, endings or oxygen contents can give very different values."], "caution": "Some of these results are doubtful; see the notes after them.", "substrate": {"formula": "Ba3P2O8", "space_group": "R-3m", "lattice_lengths_A": [5.575, 5.575, 20.902], "face": "(0001)", "cells_in_the_ending": 1, "outer_planes_before_relaxing": "Ba, O₃ at 0.5 Å, P at 1.1 Å, BaO₂ at 2.6 Å", "on_the_relaxed_bare_face": "each element's outermost atom lies at a depth of 0.0 Å for Ba, 0.4 Å for O and 0.9 Å for P", "hse06_gap_eV": 7.06, "r2scan_rvv10_gap_without_spin_orbit_coupling_eV": 5.98, "spin_orbit_coupling_included": true, "bare_ionisation_energy_eV": 5.31, "bare_electron_affinity_eV": -1.75}, "film": {"formula": "TmIn3", "space_group": "Pm-3m", "lattice_lengths_A": [4.554, 4.554, 4.554], "face": "(111)", "cells_in_the_ending": 1, "outer_planes_before_relaxing": "TmIn₃, TmIn₃ at 2.6 Å", "on_the_relaxed_bare_face": "each element's outermost atom lies at a depth of 0.0 Å for In and 0.3 Å for Tm", "note": "The lattice lengths are the unstrained crystal's, and the bare levels the strained film's.", "bare_work_function_eV": 4.12}, "fit": "3 cells of TmIn₃(111) on 4 of Ba₃P₂O₈(0001), with [11-2] along [1-210], in 107.7 Å² and 216 atoms; the film is strained by −0.1% and −0.1% in the plane and +0.2% along its normal", "values": {"electron_barrier_eV": 3.89, "hole_barrier_eV": 3.17, "work_of_separation_J_per_m2": 0.44, "shortest_distance_across_A": 2.08, "interface_dipole_eV": 1.98}, "standard_errors": {}, "definitions": {"electron_barrier_eV": "The substrate's conduction edge less the Fermi level.", "hole_barrier_eV": "The Fermi level less the substrate's valence edge.", "work_of_separation_J_per_m2": "The energy to part the interface into two relaxed slabs, with the film still strained.", "shortest_distance_across_A": "The shortest distance between an atom of the substrate and one of the film.", "interface_dipole_eV": "How far joining raises the film's levels against the substrate's, from where a common vacuum level puts them."}, "search": ["the learned potential PET-MAD, with D3's dispersion, relaxed 32 placings, and has a work of separation of 0.45 J/m² for this one", "Ba₃P₂O₈ ends, before relaxing and in one cell of its face, in Ba, O₃ at 0.5 Å, P at 1.1 Å, BaO₂ at 2.6 Å", "TmIn₃ ends, before relaxing and in one cell of its face, in TmIn₃, TmIn₃ at 2.6 Å", "the potential has no spin, and was given Y in place of Tm"], "other_endings": [], "bonding": "shortest distance across 2.08 Å (Tm–O, the film's atom first); contacts within 1.17 times their covalent radii and 0.7 Å of both atoms' shortest: Tm–O 0.9 per nm² at 2.08 Å, In–Ba 6.5 per nm² at 3.70–4.17 Å, Tm–Ba 1.9 per nm² at 3.94–4.06 Å", "structure": {"cell_A": [[11.15, 0.0, 0.0], [-5.575, 9.656, 0.0], [0.0, 0.0, 48.0]], "symbols": "Ba O O O P O Ba O P O O O Ba Ba O O O P O Ba O P O O O Ba Ba O O O P O Ba O P O O O Ba Ba O O O P O Ba O P O O O Ba Ba O O O P O Ba O P O O O Ba Ba O O O P O Ba O P O O O Ba Ba O O O P O Ba O P O O O Ba Ba O O O P O Ba O P O O O Ba Ba O O O P O Ba O P O O O Ba Ba O O O P O Ba O P O O O Ba Ba O O O P O Ba O P O O O Ba Ba O O O P O Ba O P O O O Ba Tm In In In Tm In In In Tm In In In Tm In In In Tm In In In Tm In In In Tm In In In Tm In In In Tm In In In Tm In In In Tm In In In Tm In In In Tm In In In Tm In In In Tm In In In", "substrate_atoms": 156, "positions_from_the_learned_potential_A": [[2.79, 4.83, 7.44], [4.04, 2.33, 7.87], [1.53, 2.34, 7.87], [2.78, 0.16, 7.86], [2.79, 1.61, 8.41], [2.78, 1.6, 9.95], [0.0, 3.22, 9.91], [2.79, 4.83, 9.96], [-2.79, 4.83, 11.5], [1.53, 4.1, 12.02], [-1.53, 4.1, 12.02], [0.0, 1.45, 12.02], [2.79, 1.61, 12.56], [-0.0, 3.22, 14.29], [1.26, 0.73, 14.83], [4.32, 0.73, 14.83], [2.79, 3.37, 14.83], [-2.79, 4.83, 15.36], [0.0, 0.0, 16.89], [2.79, 1.61, 16.91], [-0.0, 3.22, 16.93], [-0.0, 3.22, 18.46], [-1.26, 2.49, 18.99], [1.26, 2.49, 18.99], [0.0, 4.67, 18.99], [0.0, 0.0, 19.53], [2.79, 1.61, 21.26], [1.27, 3.97, 21.8], [-1.24, 3.96, 21.84], [0.02, 1.77, 21.73], [0.03, 3.2, 22.31], [0.09, 3.12, 23.84], [0.03, 0.03, 23.89], [2.95, 1.67, 23.88], [2.88, 1.66, 25.42], [1.6, 0.93, 25.88], [4.11, 0.93, 26.01], [2.86, 3.1, 25.97], [0.1, 3.11, 26.42], [0.0, 9.65, 7.44], [1.26, 7.16, 7.87], [-1.25, 7.17, 7.87], [-0.01, 4.99, 7.86], [-0.0, 6.44, 8.41], [-0.0, 6.43, 9.95], [-2.79, 8.05, 9.91], [0.0, 9.65, 9.96], [0.0, 0.0, 11.5], [-1.26, 8.93, 12.02], [-4.32, 8.93, 12.02], [-2.79, 6.28, 12.02], [0.0, 6.44, 12.56], [-2.79, 8.05, 14.29], [-1.53, 5.56, 14.83], [1.53, 5.56, 14.83], [-0.0, 8.2, 14.83], [-5.58, 9.66, 15.36], [-2.79, 4.83, 16.89], [-0.0, 6.44, 16.91], [-2.79, 8.05, 16.93], [-2.79, 8.05, 18.46], [-4.05, 7.32, 18.99], [-1.53, 7.32, 18.99], [-2.79, 9.5, 18.99], [-2.79, 4.83, 19.53], [-0.0, 6.44, 21.26], [-1.5, 8.77, 21.81], [-4.03, 8.79, 21.76], [-2.77, 6.6, 21.82], [-2.78, 8.07, 22.32], [-2.81, 8.12, 23.85], [8.31, 4.8, 23.9], [-0.6, 6.0, 24.65], [-0.03, 6.41, 26.0], [-1.0, 5.87, 27.16], [1.33, 5.75, 26.23], [0.03, 7.93, 26.15], [-2.85, 8.18, 26.43], [-2.79, 4.83, 7.44], [9.62, 2.33, 7.87], [7.11, 2.34, 7.87], [8.35, 0.16, 7.86], [8.36, 1.61, 8.41], [8.36, 1.6, 9.95], [5.58, 3.22, 9.91], [8.36, 4.83, 9.96], [2.79, 4.83, 11.5], [7.1, 4.1, 12.02], [4.05, 4.1, 12.02], [5.58, 1.45, 12.02], [8.36, 1.61, 12.56], [5.58, 3.22, 14.29], [6.83, 0.73, 14.83], [9.89, 0.73, 14.83], [8.36, 3.37, 14.83], [2.79, 4.83, 15.36], [5.58, 0.0, 16.89], [8.36, 1.61, 16.91], [5.58, 3.22, 16.93], [5.58, 3.22, 18.46], [4.32, 2.49, 18.99], [6.83, 2.49, 18.99], [5.58, 4.67, 18.99], [5.58, 0.0, 19.53], [8.36, 1.61, 21.26], [6.84, 3.96, 21.76], [4.32, 3.96, 21.83], [5.58, 1.77, 21.81], [5.59, 3.23, 22.32], [5.65, 3.25, 23.86], [5.58, 0.04, 23.97], [8.42, 1.6, 23.87], [8.43, 1.63, 25.42], [7.15, 0.94, 25.96], [9.67, 0.88, 25.95], [8.46, 3.09, 25.94], [5.68, 3.29, 26.41], [-5.57, 9.65, 7.44], [6.83, 7.16, 7.87], [4.32, 7.17, 7.87], [5.57, 4.99, 7.86], [5.57, 6.44, 8.41], [5.57, 6.43, 9.95], [2.79, 8.05, 9.91], [5.58, 9.65, 9.96], [5.58, 0.0, 11.5], [4.32, 8.93, 12.02], [1.26, 8.93, 12.02], [2.79, 6.28, 12.02], [5.58, 6.44, 12.56], [2.79, 8.05, 14.29], [4.05, 5.56, 14.83], [7.1, 5.56, 14.83], [5.58, 8.2, 14.83], [-0.0, 9.66, 15.36], [2.79, 4.83, 16.89], [5.58, 6.44, 16.91], [2.79, 8.05, 16.93], [2.79, 8.05, 18.46], [1.53, 7.32, 18.99], [4.05, 7.32, 18.99], [2.79, 9.5, 18.99], [2.79, 4.83, 19.53], [5.58, 6.44, 21.26], [4.0, 8.75, 21.86], [1.48, 8.76, 21.79], [2.74, 6.57, 21.78], [2.73, 8.02, 22.32], [2.63, 7.96, 23.86], [2.8, 4.84, 23.97], [5.58, 6.49, 23.87], [5.61, 6.49, 25.41], [4.38, 5.74, 25.95], [6.89, 5.79, 25.92], [5.59, 7.94, 25.94], [2.83, 8.09, 26.41], [2.5, 5.7, 40.35], [5.3, 0.86, 40.56], [-0.28, 7.33, 40.56], [2.48, 8.92, 40.56], [4.36, 8.92, 37.71], [1.56, 7.34, 37.8], [7.13, 0.86, 37.8], [4.38, 5.7, 37.8], [0.64, 8.93, 35.11], [3.43, 4.1, 35.11], [3.43, 7.32, 35.11], [0.64, 5.71, 35.11], [2.53, 5.7, 32.53], [5.32, 0.82, 32.42], [-0.31, 7.28, 32.35], [2.47, 8.92, 32.43], [4.4, 8.95, 29.93], [1.62, 7.35, 29.82], [7.15, 0.88, 29.49], [4.36, 5.7, 29.47], [-3.08, 8.92, 40.35], [-0.28, 4.08, 40.56], [-0.28, 0.89, 40.56], [2.48, 2.49, 40.56], [4.36, 2.48, 37.71], [1.56, 0.9, 37.8], [1.55, 4.07, 37.8], [-1.2, 8.92, 37.8], [0.64, 2.49, 35.11], [-2.14, 7.32, 35.11], [3.43, 0.88, 35.11], [-4.93, 8.93, 35.11], [-3.08, 8.95, 32.52], [-0.31, 4.14, 32.36], [-0.28, 0.92, 32.44], [2.45, 2.5, 32.44], [4.34, 2.48, 29.95], [1.56, 0.92, 29.62], [1.6, 4.11, 29.76], [-1.13, 8.96, 29.75], [8.07, 2.48, 40.35], [5.3, 7.29, 40.56], [5.29, 4.11, 40.56], [-3.09, 5.7, 40.56], [-1.22, 5.7, 37.71], [7.13, 4.12, 37.8], [-4.02, 7.29, 37.8], [-1.2, 2.48, 37.8], [6.22, 5.71, 35.11], [9.01, 0.88, 35.11], [-2.14, 4.1, 35.11], [6.22, 2.49, 35.11], [8.06, 2.46, 32.54], [5.32, 7.27, 32.42], [5.32, 4.13, 32.42], [-3.03, 5.7, 32.36], [-1.18, 5.74, 29.29], [7.14, 4.09, 29.76], [-4.05, 7.25, 29.79], [-1.25, 2.49, 29.79]], "relaxed_positions_A": [[2.79, 4.83, 7.44], [4.04, 2.33, 7.87], [1.53, 2.34, 7.87], [2.78, 0.16, 7.86], [2.79, 1.61, 8.41], [2.78, 1.6, 9.95], [0.0, 3.22, 9.91], [2.79, 4.83, 9.96], [-2.79, 4.83, 11.5], [1.53, 4.1, 12.02], [-1.53, 4.1, 12.02], [0.0, 1.45, 12.02], [2.79, 1.61, 12.56], [0.0, 3.22, 14.29], [1.26, 0.73, 14.83], [4.32, 0.73, 14.83], [2.79, 3.37, 14.83], [-2.79, 4.83, 15.36], [0.0, 0.0, 16.89], [2.79, 1.61, 16.91], [0.0, 3.22, 16.93], [0.0, 3.22, 18.46], [-1.26, 2.49, 18.99], [1.26, 2.49, 18.99], [0.0, 4.67, 18.99], [0.0, 0.0, 19.53], [2.79, 1.61, 21.26], [1.27, 3.98, 21.8], [-1.24, 3.96, 21.83], [0.02, 1.77, 21.73], [0.02, 3.21, 22.31], [0.07, 3.12, 23.84], [0.05, 0.04, 23.88], [2.89, 1.65, 23.85], [2.86, 1.65, 25.4], [1.59, 0.92, 25.9], [4.1, 0.93, 25.96], [2.84, 3.09, 25.93], [0.07, 3.13, 26.42], [0.0, 9.65, 7.44], [1.26, 7.16, 7.87], [-1.25, 7.17, 7.87], [-0.01, 4.99, 7.86], [-0.0, 6.44, 8.41], [-0.0, 6.43, 9.95], [-2.79, 8.05, 9.91], [0.0, 9.65, 9.96], [0.0, 0.0, 11.5], [-1.26, 8.93, 12.02], [-4.32, 8.93, 12.02], [-2.79, 6.28, 12.02], [0.0, 6.44, 12.56], [-2.79, 8.05, 14.29], [-1.53, 5.56, 14.83], [1.53, 5.56, 14.83], [0.0, 8.2, 14.83], [-5.58, 9.66, 15.36], [-2.79, 4.83, 16.89], [0.0, 6.44, 16.91], [-2.79, 8.05, 16.93], [-2.79, 8.05, 18.46], [-4.05, 7.32, 18.99], [-1.53, 7.32, 18.99], [-2.79, 9.5, 18.99], [-2.79, 4.83, 19.53], [0.0, 6.44, 21.26], [-1.49, 8.76, 21.8], [-4.03, 8.78, 21.75], [-2.76, 6.59, 21.82], [-2.77, 8.06, 22.32], [-2.8, 8.11, 23.85], [8.26, 4.78, 23.89], [-0.76, 5.9, 24.87], [-0.03, 6.4, 26.11], [-0.89, 5.93, 27.39], [1.35, 5.76, 26.23], [0.04, 7.93, 26.15], [-2.83, 8.16, 26.43], [-2.79, 4.83, 7.44], [9.62, 2.33, 7.87], [7.11, 2.34, 7.87], [8.35, 0.16, 7.86], [8.36, 1.61, 8.41], [8.36, 1.6, 9.95], [5.58, 3.22, 9.91], [8.36, 4.83, 9.96], [2.79, 4.83, 11.5], [7.1, 4.1, 12.02], [4.05, 4.1, 12.02], [5.58, 1.45, 12.02], [8.36, 1.61, 12.56], [5.58, 3.22, 14.29], [6.83, 0.73, 14.83], [9.89, 0.73, 14.83], [8.36, 3.37, 14.83], [2.79, 4.83, 15.36], [5.58, 0.0, 16.89], [8.36, 1.61, 16.91], [5.58, 3.22, 16.93], [5.58, 3.22, 18.46], [4.32, 2.49, 18.99], [6.83, 2.49, 18.99], [5.58, 4.67, 18.99], [5.58, 0.0, 19.53], [8.36, 1.61, 21.26], [6.83, 3.95, 21.74], [4.3, 3.95, 21.81], [5.57, 1.76, 21.8], [5.58, 3.22, 22.31], [5.62, 3.24, 23.85], [5.59, 0.06, 23.97], [8.37, 1.62, 23.85], [8.41, 1.63, 25.4], [7.15, 0.93, 25.95], [9.66, 0.89, 25.91], [8.44, 3.09, 25.93], [5.65, 3.27, 26.43], [-5.57, 9.65, 7.44], [6.83, 7.16, 7.87], [4.32, 7.17, 7.87], [5.57, 4.99, 7.86], [5.57, 6.44, 8.41], [5.57, 6.43, 9.95], [2.79, 8.05, 9.91], [5.58, 9.65, 9.96], [5.58, 0.0, 11.5], [4.32, 8.93, 12.02], [1.26, 8.93, 12.02], [2.79, 6.28, 12.02], [5.58, 6.44, 12.56], [2.79, 8.05, 14.29], [4.05, 5.56, 14.83], [7.1, 5.56, 14.83], [5.58, 8.2, 14.83], [0.0, 9.66, 15.36], [2.79, 4.83, 16.89], [5.58, 6.44, 16.91], [2.79, 8.05, 16.93], [2.79, 8.05, 18.46], [1.53, 7.32, 18.99], [4.05, 7.32, 18.99], [2.79, 9.5, 18.99], [2.79, 4.83, 19.53], [5.58, 6.44, 21.26], [4.01, 8.76, 21.86], [1.48, 8.76, 21.77], [2.75, 6.57, 21.77], [2.73, 8.02, 22.32], [2.62, 7.95, 23.85], [2.83, 4.84, 23.97], [5.58, 6.45, 23.85], [5.61, 6.48, 25.4], [4.38, 5.74, 25.95], [6.89, 5.78, 25.92], [5.59, 7.94, 25.9], [2.84, 8.09, 26.42], [2.51, 5.7, 40.38], [5.31, 0.86, 40.6], [-0.27, 7.33, 40.6], [2.5, 8.92, 40.59], [4.38, 8.92, 37.75], [1.57, 7.34, 37.84], [7.15, 0.86, 37.84], [4.4, 5.7, 37.83], [0.66, 8.93, 35.15], [3.45, 4.1, 35.15], [3.45, 7.32, 35.15], [0.66, 5.71, 35.15], [2.53, 5.71, 32.59], [5.34, 0.83, 32.49], [-0.29, 7.3, 32.43], [2.48, 8.93, 32.5], [4.42, 8.97, 30.05], [1.66, 7.38, 29.89], [7.16, 0.87, 29.57], [4.42, 5.73, 29.61], [-3.06, 8.92, 40.38], [-0.26, 4.08, 40.6], [-0.27, 0.89, 40.6], [2.5, 2.49, 40.59], [4.38, 2.48, 37.75], [1.57, 0.9, 37.84], [1.57, 4.08, 37.84], [-1.18, 8.92, 37.83], [0.66, 2.49, 35.15], [-2.13, 7.32, 35.15], [3.45, 0.88, 35.15], [-4.92, 8.93, 35.15], [-3.07, 8.95, 32.58], [-0.28, 4.12, 32.43], [-0.26, 0.93, 32.51], [2.47, 2.51, 32.51], [4.39, 2.51, 30.08], [1.6, 0.94, 29.7], [1.65, 4.1, 29.8], [-1.14, 9.01, 29.79], [8.09, 2.49, 40.38], [5.31, 7.3, 40.6], [5.31, 4.11, 40.6], [-3.08, 5.71, 40.59], [-1.2, 5.7, 37.75], [7.15, 4.12, 37.84], [-4.0, 7.29, 37.84], [-1.18, 2.48, 37.83], [6.23, 5.71, 35.15], [9.02, 0.88, 35.15], [-2.13, 4.1, 35.15], [6.23, 2.49, 35.15], [8.08, 2.47, 32.61], [5.34, 7.28, 32.5], [5.34, 4.14, 32.5], [-3.03, 5.71, 32.44], [-1.13, 5.78, 29.45], [7.18, 4.1, 29.8], [-4.02, 7.29, 29.84], [-1.24, 2.5, 29.83]], "largest_force_eV_per_A": 0.066}, "notes_on_the_results": {"warnings": ["The joined cell has rearranged, moving an atom of O in Ba₃P₂O₈ by 1.5 Å, and another search could end elsewhere."]}, "run_times": ["structure search with the learned potential PET-MAD and D3 (216 atoms): 732 s on 16 vCPUs (AMD EPYC).", "r²SCAN+rVV10 potentials and edges of a bulk crystal in our DFT code (13 atoms): 5 s on 16 vCPUs (AMD EPYC).", "HSE06 band edges of a bulk crystal in our DFT code (13 atoms): 21 s on 16 vCPUs (Intel Xeon).", "r²SCAN+rVV10 relaxation of a slab in our DFT code, 3 runs (60 to 216 atoms): 75 to 917 s each on 16 vCPUs (AMD EPYC, Intel Xeon).", "r²SCAN+rVV10 single point of a slab in our DFT code (216 atoms): 498 s on 60 vCPUs (Intel Xeon).", "r²SCAN+rVV10 single point of a slab in our DFT code, 2 runs (60 to 156 atoms): 132 to 143 s each on 16 vCPUs (AMD EPYC, Intel Xeon)."]}